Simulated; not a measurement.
{"formula": "FrIF2", "space_group": "R-3m", "property": "band gap", "method": {"name": "HSE06, without phonons or spin–orbit coupling, but for the values that name the coupling", "program": "dft", "known_error": "In our tests on 150 semiconductors to which it gave 1 to 4 eV, HSE06 missed the measured gap by 0.3 eV on average, and was up to about 1 eV too narrow in ionic ones."}, "notes": ["The change that spin–orbit coupling makes to the gap is from HSE06 made self-consistent with it.", "In our tests on 16 gaps under 4 eV, HSE06 with the coupling was 0.2 eV narrower than measured on average, and it can be 1 eV narrower in an ionic crystal.", "Coordinates of k are in the reciprocal axes of the conventional cell.", "The remaining notes are on the crystal's structure and ground state.", "Nearly all the compounds of Fr from which the hull is built are copies of like elements' compounds, so a missing competing phase is likelier than usual."], "structure": {"cell": {"a": 5.124, "c": 18.383}, "sites": [["Fr", "3a", 0, 0, 0], ["I", "3b", 0, 0, 0.5], ["F", "6c", 0, 0, 0.3856]], "relaxed_in": "r²SCAN", "starting_structure": "a guess, made by putting other elements into another crystal's structure, with its cell estimated from like compounds, by learned potentials and a fit to DFT's volumes"}, "values": {"band_gap_eV": 3.93, "gap_type": "indirect", "valence_top_at": "Γ", "conduction_bottom_at": "zone-boundary point k = (0, 0, 1.5)", "least_direct_gap_eV": 3.97, "least_direct_gap_at": "zone-boundary point k = (0, 0, 1.5)", "band_gap_with_spin_orbit_eV": 3.64, "least_direct_gap_with_spin_orbit_eV": 3.67}, "ground_state": {"method": "r²SCAN", "program": "dft", "energy_above_hull_meV_per_atom": 0, "band_gap_eV": 3.02, "band_gap_with_spin_orbit_eV": 2.75, "magnetic_order": "none"}, "run_times": {"this_property": ["HSE06 single point with band energies, 2 runs (4 atoms): 6 s (25 k-points, bands at 1 k-point) and 10 s (49 k-points, bands at 3 k-points) on 16 vCPUs (Intel Xeon).", "HSE06+SOC single point with band energies (4 atoms, 25 k-points, bands at 1 k-point): 3.4 min on 16 vCPUs (Intel Xeon).", "Together these used 58 vCPU-minutes."]}}